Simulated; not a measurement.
{"formula": "NaSr3RhO6", "space_group": "R-3c", "property": "orbital make-up of the electronic states", "method": {"name": "r²SCAN, with Löwdin's projections of the states", "program": "our DFT code", "known_error": "In our tests on 61 crystals, our DFT code and VASP agreed within 0.05 eV on a centre and 1 point on a share nine times in ten, but another choice of orbitals often changes a share by 10 to 60% of itself, and typically moves a centre by 0.1 eV, or by 0.3 for an early metal's d and 0.7 for a metal's p."}, "notes": ["Our DFT code projects the states on free atoms' orbitals, made orthogonal by Löwdin's method, and our own script averages over energy, so counts and shares are approximate.", "A shell's centre is the mean energy of the middle 80% of its filled states, over all its element's atoms, and its marks are the means around their 10% and 90% points. Its count includes its share of the bonds, so a formally empty shell has one too.", "What a shell has below the lowest energy that is counted, as in the 2s bands of N, O and F, is left out, so its count can be short.", "Energies are from the Fermi level, and states are counted down to −12 eV. A shell may have gaps between its marks, so its centre is a mean and needn't be a level. Weight in a distant band can pull a mark far out, and the centre too.", "Densities of states are of both spins, and are converged to about 5%, except beside narrow peaks and in dips. Those at the Fermi level are averaged over about 0.1 eV, so beside a steep edge they take in its tail.", "The rest of the states lies in shells that aren't named, such as most elements' outer s, or in no orbital, as between the atoms. Most metals' empty p shells aren't projected on, so their neighbours' counts and shares take in part of that weight.", "The empty d shell of Sr is projected on for the shares, and not for the counts.", "The d shell of Sr is wide enough to take in part of the neighbours' states, so its weight at the Fermi level can be too high.", "The remaining notes are on the crystal's structure and ground state.", "Without a U, r²SCAN can turn an insulating oxide or halide with moments into a metal.", "r²SCAN can give a metal moments that are too large, or that the real one lacks, and can choose the wrong order."], "caution": "The crystal's structure or ground state is in some doubt; see the notes after the results.", "structure": {"cell": {"a": 9.604, "c": 11.505}, "sites": [["Na", "6a", 0, 0, 0.25], ["Sr", "18e", 0.36, 0, 0.25], ["Rh", "6b", 0, 0, 0], ["O", "36f", 0.0229, 0.1784, 0.4]], "relaxed_in": "r²SCAN", "starting_structure": "a guess, made by putting other elements into another crystal's structure, and relaxing or resizing it with learned potentials"}, "values": {"filled_shells": {"Rh 4d": {"electrons_per_atom": 6.7, "centre_eV": -4.32, "lower_mark_eV": -5.7, "upper_mark_eV": -0.5}, "O 2p": {"electrons_per_atom": 5.1, "centre_eV": -2.47, "lower_mark_eV": -5.0, "upper_mark_eV": -1.1}}, "states_at_the_fermi_level_per_eV_per_atom": 0.19, "mean_states_per_eV_per_atom_in_ranges_from_the_fermi_level": {"−1.5 to 0 eV": 0.57, "−0.3 to 0 eV": 0.3, "0 to 0.3 eV": 0.3, "0 to 1.5 eV": 0.12}, "shares_at_the_fermi_level_percent": {"Rh 4d": 47, "O 2p": 44, "Sr 4d": 5, "the rest": 3}, "states_at_the_fermi_level_per_eV_per_atom_of_its_element": {"Sr 4d": 0.037, "Rh 4d": 0.98, "O 2p": 0.15}}, "ground_state": {"method": "r²SCAN", "program": "our DFT code", "energy_above_hull_meV_per_atom": 0, "magnetic_order": "ferromagnetic", "kind_of_order_is_decided_in_this_method": false}, "notes_on_the_results": {"notes": ["Within 1.5 eV of the Fermi level the density of states, per eV and atom and averaged over about 0.1 eV, is highest (1.24) at the lower end of that range. Within 1.5 eV of the Fermi level it is lowest (0.000) at the upper end of that range.", "The remaining notes are on the crystal's structure and ground state.", "The magnetic order is undecided, since the lowest states are too close to rank with confidence.", "A distortion to a lower symmetry strains the crystal by up to 0.8% and shifts atoms by up to 0.04 Å, which is averaged out in the structure that is given.", "The ground state leaves out spin–orbit coupling, which is strong on Rh, and can change or remove the moments, and with them the order and any gap."]}, "run_times": {"this_property": ["Our DFT code, r²SCAN single point with density of states, 2 runs (88 atoms, 72 k-points, 280-point k-mesh for the density of states, spin-polarised): 75 to 77 min each on 16 vCPUs (Intel Xeon).", "Of these, the runs added for the analysis of the shells (methods run: r²SCAN) used 20 vCPU-hours.", "Of these, the runs added for the analysis of the Fermi level (methods run: r²SCAN) used 20 vCPU-hours.", "A calculation may also rest on runs that weren't added for it."]}}